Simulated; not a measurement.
{"series": "Reactions of Cu(dmap)2 in the gas: abstraction at C–H", "what_changes": "the other molecule", "about": "These values are gathered from the members' own records, and the series may have further members that aren't given here. A pair of members is compared in the methods that have both. The methods disagree on it if two put it in opposite orders, each by more than any stated margin, and it's otherwise too close to tell if one is within that margin. Signs are counted likewise. A percentage is null where the mean size is within the margin. Agreement between methods doesn't show that they're right.", "quantities": [{"quantity": "the reaction's enthalpy at 298 K, in kJ/mol", "methods_and_checks": ["Single points in def2-TZVPD in PySCF, on ωB97X-D3(BJ) structures (or in a few cases ωB97X-V's) that the learned potential OrbMol-v2 proposed, with harmonic thermal terms. Each is one reaction of free molecules in the gas, which was listed by rule, and the pair may react faster in another way. Against measurements on small molecules, ωB97M-V missed three of our five marks. Its reaction enthalpies are off by 7 kJ/mol on average (8%) in 27 cases with no transition metal, which passed, and by 20 (24%) in 14 with one, which missed. Its 16 rates of abstraction are off threefold on average, which passed. Its 12 other rates are off twentyfold, and their changes between like cases by 106%, which missed. The worst are its only two of transition metals: Ti(NMe2)4 with NH3 is ten million times too slow, for no known reason, and Fe(CO)4 with H2, which changes spin, 20,000 times too fast. Its 20 activation energies are off by 7 kJ/mol (42%), which missed. In that order CCSD(T), which lacks that Ti case, is off by 6%, 16%, elevenfold, eightfold and 21%. Four more cases have no calculated rate. Nearly all the rates are of silanes and germanes, and none is of Mo, W, Ru, Rh or Ir, nor of an exchange between centres, a silylation, an addition to an oxo or a transfer of O."], "members": [{"member": "Cu(dmap)2 + CH3 → Cu(CH3N(CH2)CH2CH(CH3)O)(dmap) + CH4 (dmap is 1-dimethylamino-2-propoxide, C5H12NO)", "note": "Its own record has doubts.", "ωB97M-V": -105.4, "PW6B95-D3(BJ)": -123.8, "PBE0-D3(BJ)": -118.7, "r²SCAN-D4": -146.9}, {"member": "Cu(dmap)2 + CH3 → Cu(CH3N(CH3)CH2C(CH3)O)(dmap) + CH4 (dmap is 1-dimethylamino-2-propoxide, C5H12NO)", "note": "Its own record has doubts.", "ωB97M-V": -168.1, "PW6B95-D3(BJ)": -165.0, "PBE0-D3(BJ)": -141.8, "r²SCAN-D4": -120.9}, {"member": "Cu(dmap)2 + CH3 → Cu(CH3N(CH3)CH2CH(CH2)O)(dmap) + CH4 (dmap is 1-dimethylamino-2-propoxide, C5H12NO)", "note": "Its own record has doubts.", "ωB97M-V": -19.0, "PW6B95-D3(BJ)": -29.9, "PBE0-D3(BJ)": -24.3, "r²SCAN-D4": -46.4}, {"member": "Cu(dmap)2 + CH3 → Cu(CH3N(CH3)CHCH(CH3)O)(dmap) + CH4 (dmap is 1-dimethylamino-2-propoxide, C5H12NO)", "ωB97M-V": -79.1, "PW6B95-D3(BJ)": -97.2, "PBE0-D3(BJ)": -88.1, "r²SCAN-D4": -112.1}, {"member": "Cu(dmap)2 + H → Cu(CH3N(CH2)CH2CH(CH3)O)(dmap) + H2 (dmap is 1-dimethylamino-2-propoxide, C5H12NO)", "note": "Its own record has doubts.", "ωB97M-V": -97.8, "PW6B95-D3(BJ)": -115.5, "PBE0-D3(BJ)": -107.5, "r²SCAN-D4": -155.7}, {"member": "Cu(dmap)2 + H → Cu(CH3N(CH3)CH2C(CH3)O)(dmap) + H2 (dmap is 1-dimethylamino-2-propoxide, C5H12NO)", "note": "Its own record has doubts.", "ωB97M-V": -160.5, "PW6B95-D3(BJ)": -156.8, "PBE0-D3(BJ)": -130.7, "r²SCAN-D4": -129.7}, {"member": "Cu(dmap)2 + H → Cu(CH3N(CH3)CH2CH(CH2)O)(dmap) + H2 (dmap is 1-dimethylamino-2-propoxide, C5H12NO)", "note": "Its own record has doubts.", "ωB97M-V": -11.4, "PW6B95-D3(BJ)": -21.7, "PBE0-D3(BJ)": -13.2, "r²SCAN-D4": -55.2}, {"member": "Cu(dmap)2 + H → Cu(CH3N(CH3)CHCH(CH3)O)(dmap) + H2 (dmap is 1-dimethylamino-2-propoxide, C5H12NO)", "ωB97M-V": -71.5, "PW6B95-D3(BJ)": -89.0, "PBE0-D3(BJ)": -77.0, "r²SCAN-D4": -121.0}, {"member": "Cu(dmap)2 + OH → Cu(CH3N(CH2)CH2CH(CH3)O)(dmap) + H2O (dmap is 1-dimethylamino-2-propoxide, C5H12NO)", "note": "Its own record has doubts.", "ωB97M-V": -156.3, "PW6B95-D3(BJ)": -170.9, "PBE0-D3(BJ)": -170.4, "r²SCAN-D4": -205.3}, {"member": "Cu(dmap)2 + OH → Cu(CH3N(CH3)CH2C(CH3)O)(dmap) + H2O (dmap is 1-dimethylamino-2-propoxide, C5H12NO)", "note": "Its own record has doubts.", "ωB97M-V": -219.0, "PW6B95-D3(BJ)": -212.2, "PBE0-D3(BJ)": -193.6, "r²SCAN-D4": -179.4}, {"member": "Cu(dmap)2 + OH → Cu(CH3N(CH3)CH2CH(CH2)O)(dmap) + H2O (dmap is 1-dimethylamino-2-propoxide, C5H12NO)", "note": "Its own record has doubts.", "ωB97M-V": -69.9, "PW6B95-D3(BJ)": -77.1, "PBE0-D3(BJ)": -76.0, "r²SCAN-D4": -104.8}, {"member": "Cu(dmap)2 + OH → Cu(CH3N(CH3)CHCH(CH3)O)(dmap) + H2O (dmap is 1-dimethylamino-2-propoxide, C5H12NO)", "note": "Its own record has doubts.", "ωB97M-V": -130.0, "PW6B95-D3(BJ)": -144.4, "PBE0-D3(BJ)": -139.9, "r²SCAN-D4": -170.6}], "agreement": {"margin": 4.0, "all methods": {"on_each_member's_sign": {"agree": 12, "disagree": 0}, "on_each_pair's_order": {"agree": 51, "disagree": 13, "too_close_to_tell": 2}}, "PW6B95-D3(BJ) against ωB97M-V": {"on_each_member's_sign": {"agree": 12, "disagree": 0}, "on_each_pair's_order": {"agree": 63, "disagree": 2, "too_close_to_tell": 1}, "mean_difference": -9.62, "mean_absolute_difference_as_percent_of_the_mean_size": 11.1, "mean_absolute_difference_in_changes_between_members_as_percent_of_their_mean_size": 14.2}, "PBE0-D3(BJ) against ωB97M-V": {"on_each_member's_sign": {"agree": 12, "disagree": 0}, "on_each_pair's_order": {"agree": 61, "disagree": 3, "too_close_to_tell": 2}, "mean_difference": 0.567, "mean_absolute_difference_as_percent_of_the_mean_size": 12.1, "mean_absolute_difference_in_changes_between_members_as_percent_of_their_mean_size": 23.5}, "r²SCAN-D4 against ωB97M-V": {"on_each_member's_sign": {"agree": 12, "disagree": 0}, "on_each_pair's_order": {"agree": 51, "disagree": 13, "too_close_to_tell": 2}, "mean_difference": -21.7, "mean_absolute_difference_as_percent_of_the_mean_size": 38.4, "mean_absolute_difference_in_changes_between_members_as_percent_of_their_mean_size": 54.3}}}, {"quantity": "the enthalpy of the fastest path's highest saddle over the free reactants at 298 K, in kJ/mol", "methods_and_checks": ["Single points in def2-TZVPD in PySCF, on ωB97X-D3(BJ) structures (or in a few cases ωB97X-V's) that the learned potential OrbMol-v2 proposed, with harmonic thermal terms. Each is one reaction of free molecules in the gas, which was listed by rule, and the pair may react faster in another way. Against measurements on small molecules, ωB97M-V missed three of our five marks. Its reaction enthalpies are off by 7 kJ/mol on average (8%) in 27 cases with no transition metal, which passed, and by 20 (24%) in 14 with one, which missed. Its 16 rates of abstraction are off threefold on average, which passed. Its 12 other rates are off twentyfold, and their changes between like cases by 106%, which missed. The worst are its only two of transition metals: Ti(NMe2)4 with NH3 is ten million times too slow, for no known reason, and Fe(CO)4 with H2, which changes spin, 20,000 times too fast. Its 20 activation energies are off by 7 kJ/mol (42%), which missed. In that order CCSD(T), which lacks that Ti case, is off by 6%, 16%, elevenfold, eightfold and 21%. Four more cases have no calculated rate. Nearly all the rates are of silanes and germanes, and none is of Mo, W, Ru, Rh or Ir, nor of an exchange between centres, a silylation, an addition to an oxo or a transfer of O."], "members": [{"member": "Cu(dmap)2 + CH3 → Cu(CH3N(CH3)CH2C(CH3)O)(dmap) + CH4 (dmap is 1-dimethylamino-2-propoxide, C5H12NO)", "note": "Its own record has doubts.", "ωB97M-V": 21.2, "PW6B95-D3(BJ)": 10.1, "PBE0-D3(BJ)": 4.5, "r²SCAN-D4": 3.3}, {"member": "Cu(dmap)2 + CH3 → Cu(CH3N(CH3)CHCH(CH3)O)(dmap) + CH4 (dmap is 1-dimethylamino-2-propoxide, C5H12NO)", "ωB97M-V": 150.9, "PW6B95-D3(BJ)": 131.0, "PBE0-D3(BJ)": 138.7, "r²SCAN-D4": 101.1}, {"member": "Cu(dmap)2 + H → Cu(CH3N(CH2)CH2CH(CH3)O)(dmap) + H2 (dmap is 1-dimethylamino-2-propoxide, C5H12NO)", "note": "Its own record has doubts.", "ωB97M-V": 32.7, "PW6B95-D3(BJ)": 11.1, "PBE0-D3(BJ)": 10.8, "r²SCAN-D4": -30.2}, {"member": "Cu(dmap)2 + H → Cu(CH3N(CH3)CH2C(CH3)O)(dmap) + H2 (dmap is 1-dimethylamino-2-propoxide, C5H12NO)", "note": "Its own record has doubts.", "ωB97M-V": 2.5, "PW6B95-D3(BJ)": -6.8, "PBE0-D3(BJ)": -9.7, "r²SCAN-D4": -25.8}, {"member": "Cu(dmap)2 + H → Cu(CH3N(CH3)CHCH(CH3)O)(dmap) + H2 (dmap is 1-dimethylamino-2-propoxide, C5H12NO)", "ωB97M-V": 27.9, "PW6B95-D3(BJ)": 5.2, "PBE0-D3(BJ)": 8.4, "r²SCAN-D4": -26.0}, {"member": "Cu(dmap)2 + OH → Cu(CH3N(CH2)CH2CH(CH3)O)(dmap) + H2O (dmap is 1-dimethylamino-2-propoxide, C5H12NO)", "note": "Its own record has doubts.", "ωB97M-V": -17.6, "PW6B95-D3(BJ)": -28.6, "PBE0-D3(BJ)": -33.1, "r²SCAN-D4": -55.2}, {"member": "Cu(dmap)2 + OH → Cu(CH3N(CH3)CH2C(CH3)O)(dmap) + H2O (dmap is 1-dimethylamino-2-propoxide, C5H12NO)", "note": "Its own record has doubts.", "ωB97M-V": -36.1, "PW6B95-D3(BJ)": -55.2, "PBE0-D3(BJ)": -52.8, "r²SCAN-D4": -104.1}, {"member": "Cu(dmap)2 + OH → Cu(CH3N(CH3)CHCH(CH3)O)(dmap) + H2O (dmap is 1-dimethylamino-2-propoxide, C5H12NO)", "note": "Its own record has doubts.", "ωB97M-V": -9.7, "PW6B95-D3(BJ)": -25.9, "PBE0-D3(BJ)": -26.2, "r²SCAN-D4": -53.3}], "agreement": {"margin": 4.0, "all methods": {"on_each_member's_sign": {"agree": 4, "disagree": 2, "too_close_to_tell": 2}, "on_each_pair's_order": {"agree": 22, "disagree": 4, "too_close_to_tell": 2}}, "PW6B95-D3(BJ) against ωB97M-V": {"on_each_member's_sign": {"agree": 7, "disagree": 0, "too_close_to_tell": 1}, "on_each_pair's_order": {"agree": 25, "disagree": 1, "too_close_to_tell": 2}, "mean_difference": -16.4, "mean_absolute_difference_as_percent_of_the_mean_size": 43.8, "mean_absolute_difference_in_changes_between_members_as_percent_of_their_mean_size": 10.4}, "PBE0-D3(BJ) against ωB97M-V": {"on_each_member's_sign": {"agree": 7, "disagree": 0, "too_close_to_tell": 1}, "on_each_pair's_order": {"agree": 26, "disagree": 0, "too_close_to_tell": 2}, "mean_difference": -16.4, "mean_absolute_difference_as_percent_of_the_mean_size": 43.9, "mean_absolute_difference_in_changes_between_members_as_percent_of_their_mean_size": 6.4}, "r²SCAN-D4 against ωB97M-V": {"on_each_member's_sign": {"agree": 4, "disagree": 2, "too_close_to_tell": 2}, "on_each_pair's_order": {"agree": 22, "disagree": 4, "too_close_to_tell": 2}, "mean_difference": -45.2, "mean_absolute_difference_as_percent_of_the_mean_size": 121.2, "mean_absolute_difference_in_changes_between_members_as_percent_of_their_mean_size": 34.2}}}]}